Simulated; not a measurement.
{"series": "Adsorption of water and the alcohols, ROH, on Si(100)-(2×1), with one Cl on each dimer atom, beyond DFT", "what_changes": "the group R", "about": "These values are gathered from the members' own records, and the series may have further members that aren't given here. A pair of members is compared in the methods that have both. The methods disagree on it if two put it in opposite orders, each by more than any stated margin, and it's otherwise too close to tell if one is within that margin. Signs are counted likewise. A percentage is null where the mean size is within the margin. Agreement between methods doesn't show that they're right.", "quantities": [{"quantity": "adsorption energy, in eV", "methods_and_checks": ["Plane-wave PAW DFT, with one adsorbate in a periodic slab's cell. A learned potential proposed the poses, r²SCAN+rVV10 relaxed the best, and the other functionals took its lowest structure, which they relaxed again on metals and left as it was elsewhere, so another form may be lower in them. Each value is for the lowest structure found in which the adsorbate stays whole, counted from the clean slab and the free adsorbate, and is negative for binding. A member that reacted in every start, or in effect in its lowest structure, is missing. Reactions weren't searched for and no barrier was calculated, so a member with no remark on a lower product may be only metastable too. Members can also differ in their cell, as each one's coverage shows, and unlike surfaces in their slab's thickness and in how fully they're ended. The methods beyond DFT are single points on r²SCAN+rVV10's structures. The RPA takes the whole slab and PBEsol's orbitals, and rSE adds renormalised single excitations. A CCSD(T)-corrected value is RPA+rSE's on the slab, or failing that r²SCAN+rVV10's, plus CCSD(T)'s difference from it on a capped cluster."], "members": [{"member": "H2O", "note": "0.8 per nm²; hydrogen-bonded, reaching below the outermost atoms; in r²SCAN+rVV10 its class is unchecked against measurements; in CCSD(T) its class is unchecked against measurements", "CCSD(T)-corrected": -0.32, "RPA+rSE": -0.43, "RPA": -0.21, "r²SCAN+rVV10": -0.39, "rev-vdW-DF2": -0.32, "RPBE-D3": -0.2, "HSE06-D3": -0.32, "ωB97M-V": -0.44}, {"member": "MeOH", "note": "0.8 per nm²; no bond to the surface; in r²SCAN+rVV10 its class is unchecked against measurements; in CCSD(T) its class is unchecked against measurements", "CCSD(T)-corrected": -0.21, "RPA+rSE": -0.23, "RPA": -0.16, "r²SCAN+rVV10": -0.23, "rev-vdW-DF2": -0.18, "RPBE-D3": -0.19, "HSE06-D3": -0.19, "ωB97M-V": -0.21}, {"member": "EtOH", "note": "0.8 per nm²; no bond to the surface; in r²SCAN+rVV10 its class is unchecked against measurements; in CCSD(T) its class is unchecked against measurements", "CCSD(T)-corrected": -0.24, "RPA+rSE": -0.25, "RPA": -0.17, "r²SCAN+rVV10": -0.25, "rev-vdW-DF2": -0.2, "RPBE-D3": -0.21, "HSE06-D3": -0.23, "ωB97M-V": -0.25}], "agreement": {"margin": 0.05, "all methods": {"on_each_member's_sign": {"agree": 3, "disagree": 0}, "on_each_pair's_order": {"agree": 0, "disagree": 0, "too_close_to_tell": 3}}, "RPA+rSE against CCSD(T)-corrected": {"on_each_member's_sign": {"agree": 3, "disagree": 0}, "on_each_pair's_order": {"agree": 2, "disagree": 0, "too_close_to_tell": 1}, "mean_difference": -0.0467, "mean_absolute_difference_as_percent_of_the_mean_size": 18.2, "mean_absolute_difference_in_changes_between_members_as_percent_of_their_mean_size": 90.9}, "RPA against CCSD(T)-corrected": {"on_each_member's_sign": {"agree": 3, "disagree": 0}, "on_each_pair's_order": {"agree": 0, "disagree": 0, "too_close_to_tell": 3}, "mean_difference": 0.0767, "mean_absolute_difference_as_percent_of_the_mean_size": 29.9, "mean_absolute_difference_in_changes_between_members_as_percent_of_their_mean_size": 54.5}, "r²SCAN+rVV10 against CCSD(T)-corrected": {"on_each_member's_sign": {"agree": 3, "disagree": 0}, "on_each_pair's_order": {"agree": 2, "disagree": 0, "too_close_to_tell": 1}, "mean_difference": -0.0333, "mean_absolute_difference_as_percent_of_the_mean_size": 13.0, "mean_absolute_difference_in_changes_between_members_as_percent_of_their_mean_size": 54.5}, "rev-vdW-DF2 against CCSD(T)-corrected": {"on_each_member's_sign": {"agree": 3, "disagree": 0}, "on_each_pair's_order": {"agree": 2, "disagree": 0, "too_close_to_tell": 1}, "mean_difference": 0.0233, "mean_absolute_difference_as_percent_of_the_mean_size": 9.1, "mean_absolute_difference_in_changes_between_members_as_percent_of_their_mean_size": 36.4}, "RPBE-D3 against CCSD(T)-corrected": {"on_each_member's_sign": {"agree": 3, "disagree": 0}, "on_each_pair's_order": {"agree": 0, "disagree": 0, "too_close_to_tell": 3}, "mean_difference": 0.0567, "mean_absolute_difference_as_percent_of_the_mean_size": 22.1, "mean_absolute_difference_in_changes_between_members_as_percent_of_their_mean_size": 90.9}, "HSE06-D3 against CCSD(T)-corrected": {"on_each_member's_sign": {"agree": 3, "disagree": 0}, "on_each_pair's_order": {"agree": 2, "disagree": 0, "too_close_to_tell": 1}, "mean_difference": 0.01, "mean_absolute_difference_as_percent_of_the_mean_size": 3.9, "mean_absolute_difference_in_changes_between_members_as_percent_of_their_mean_size": 18.2}, "ωB97M-V against CCSD(T)-corrected": {"on_each_member's_sign": {"agree": 3, "disagree": 0}, "on_each_pair's_order": {"agree": 2, "disagree": 0, "too_close_to_tell": 1}, "mean_difference": -0.0433, "mean_absolute_difference_as_percent_of_the_mean_size": 16.9, "mean_absolute_difference_in_changes_between_members_as_percent_of_their_mean_size": 109.1}}}]}